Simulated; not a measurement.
{"title": "A molecule breaks one of a surface atom's bonds (the etchant: CH₃F; the proton's relay: none; the surface: amorphous Si₃N₄ with 4.3 F and 4.3 NH per nm²; the site: 2; the bond: to *N (a back bond); the atom's end groups: F₂; the atom's bonds to the solid: 2; the earlier steps: 1 × HF)", "sort": "a molecule breaks one of a surface atom's bonds", "series": [{"series": "A molecule breaks one of a surface atom's bonds (the proton's relay: none; the surface: amorphous Si₃N₄ with 4.3 F and 4.3 NH per nm²; the site: 2; the bond: to *N (a back bond); the atom's end groups: F₂; the atom's bonds to the solid: 2; the earlier steps: 1 × HF)", "what_changes": "the etchant", "here": "CH₃F"}, {"series": "A molecule breaks one of a surface atom's bonds (the etchant: CH₃F; the proton's relay: none; the atom's end groups: F₂; the atom's bonds to the solid: 2; the earlier steps: 1 × HF; the kind of bond: one to the solid)", "what_changes": "the surface and its site", "here": "amorphous Si₃N₄ with 4.3 F and 4.3 NH per nm²; site 2; (*N)₂SiF₂; bond to *N (a back bond)"}, {"series": "A molecule breaks one of a surface atom's bonds (the etchant: CH₃F; the proton's relay: none; the surface: amorphous Si₃N₄ with 4.3 F and 4.3 NH per nm²; the site: 2; the atom's end groups at first: F; the kind of bond: one to the solid; the earlier steps' gas: HF)", "what_changes": "the number of earlier steps on that atom", "here": "1, (*N)₂SiF₂, bond to *N (a back bond)"}], "method": "The structures were to be converged with r²SCAN+rVV10 on a slab, in VASP 6.6.1, after any search for them with a learned potential.", "no_result": "The potential found no product of an earlier step that holds together. ", "run_times": ["search for the lowest product with the learned potential PET-MAD and D3(BJ), 2 runs (97 atoms): 354 to 442 s each on 16 vCPUs (AMD EPYC, Intel Xeon)."]}